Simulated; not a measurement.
{"material": "amorphous Mg₄₅Si₄₀Ta₁₅ oxynitride with 8% N", "family": "silicate, aluminate and oxynitride glasses", "design": {"Al": 0, "Mg": 45, "Sr": 0, "La": 0, "Y": 0, "Sc": 0, "Ta": 15, "Ti": 0, "nitrogen": 8}, "nominal_atomic_percent": {"Mg": 17.56, "Si": 15.61, "Ta": 5.85, "O": 56.1, "N": 4.88}, "method": "One small cell of this glass, which a learned potential quenched from the melt. r²SCAN in the DFT code relaxed the atoms without spin, in a cell whose volume the potential had set, and HSE06 was run on the result. A gap lies between a cell's highest filled and lowest empty levels at Γ, so tail and defect states count. The formation energy is from the elements' crystals and O₂ and N₂ molecules, with no correction. The quench is many orders of magnitude faster than any real melt's, and the glass has no hydrogen or pores, so a deposited film may be denser or lighter. This composition may crystallise, unmix or lose nitrogen when it is really melted.", "check_against_measurements": "None of these values has been checked against measurements.", "atoms_in_the_cell": {"Mg": 14, "N": 3, "O": 46, "Si": 12, "Ta": 5}, "shows_crystalline_order": false, "formation_energy_ev_per_atom": -2.81, "r2scan_gap_ev": 3.477, "hse06_gap_ev": 4.464, "relaxation": {"converged": true, "steps": 8, "energy_change_ev": -0.19, "largest_force_left_ev_per_angstrom": 0.054}, "structure_from_the_learned_potential": {"cubic_cell_side_angstrom": 10.05, "positions_angstrom": {"Mg": [[3.894, 1.238, 8.826], [3.712, 7.804, 3.483], [3.315, 4.161, 9.083], [0.475, 3.963, 3.92], [0.794, 2.352, 7.171], [9.282, 4.042, 9.143], [2.243, 1.401, 3.936], [3.868, 7.505, 0.044], [7.589, 3.837, 5.852], [7.908, 6.705, 4.956], [6.753, 6.146, 8.299], [0.905, 7.6, 2.586], [7.925, 1.057, 9.765], [4.718, 4.935, 1.677]], "N": [[9.397, 8.073, 4.162], [5.602, 2.715, 2.55], [3.749, 0.289, 2.936]], "O": [[8.617, 3.612, 3.484], [7.814, 10.01, 6.386], [2.007, 0.848, 7.919], [0.614, 8.686, 8.705], [6.402, 5.356, 5.183], [5.169, 4.233, 9.741], [0.507, 4.132, 0.602], [2.848, 5.439, 0.538], [6.06, 1.764, 8.926], [3.512, 2.935, 7.538], [4.51, 7.217, 5.66], [0.86, 6.838, 6.309], [7.886, 9.192, 8.853], [6.814, 2.002, 5.059], [2.967, 8.474, 7.48], [6.514, 9.78, 3.568], [0.488, 6.755, 0.708], [3.904, 9.679, 0.07], [7.621, 6.804, 0.093], [1.575, 0.29, 1.237], [9.137, 8.854, 1.293], [2.782, 8.094, 1.721], [9.033, 2.322, 6.326], [1.956, 8.098, 4.221], [7.092, 4.185, 7.888], [4.383, 5.929, 3.458], [9.064, 5.208, 5.769], [6.843, 5.036, 1.914], [5.496, 9.155, 7.344], [9.82, 1.916, 9.483], [5.268, 6.895, 1.184], [1.212, 2.514, 2.66], [7.966, 1.232, 1.731], [7.371, 7.47, 2.775], [2.758, 2.514, 0.035], [4.786, 6.811, 8.331], [9.261, 6.221, 8.37], [7.67, 3.323, 0.129], [3.866, 4.603, 5.635], [4.043, 1.929, 5.055], [7.375, 7.451, 6.866], [1.778, 2.886, 5.394], [0.683, 4.327, 7.689], [9.024, 0.663, 4.182], [0.82, 9.414, 6.175], [1.209, 5.51, 2.792]], "Si": [[10.035, 5.644, 7.002], [3.329, 3.114, 5.955], [6.359, 3.345, 9.112], [1.616, 9.387, 7.605], [0.701, 8.081, 5.219], [7.145, 8.962, 7.374], [6.802, 6.617, 1.523], [4.854, 5.697, 4.968], [3.092, 9.709, 1.479], [8.216, 1.226, 5.485], [4.446, 7.89, 7.172], [1.339, 5.409, 1.182]], "Ta": [[9.301, 7.839, 9.688], [8.317, 9.31, 3.016], [7.445, 3.108, 2.144], [1.135, 2.117, 0.786], [5.321, 1.253, 3.699]]}}, "structure_relaxed_by_dft": {"cubic_cell_side_angstrom": 10.05, "positions_angstrom": {"Mg": [[3.93, 1.247, 8.821], [3.725, 7.876, 3.505], [3.34, 4.17, 9.109], [0.46, 3.931, 3.875], [0.771, 2.345, 7.2], [9.256, 3.997, 9.123], [2.278, 1.476, 3.927], [3.93, 7.579, 0.032], [7.567, 3.83, 5.846], [7.854, 6.691, 4.919], [6.749, 6.142, 8.309], [0.949, 7.554, 2.596], [7.948, 1.036, 9.744], [4.682, 5.018, 1.647]], "N": [[9.395, 8.075, 4.172], [5.637, 2.625, 2.596], [3.749, 0.256, 2.962]], "O": [[8.588, 3.538, 3.518], [7.864, 9.969, 6.389], [2.037, 0.849, 7.915], [0.649, 8.703, 8.729], [6.359, 5.326, 5.152], [5.183, 4.23, 9.765], [0.485, 4.107, 0.585], [2.834, 5.399, 0.567], [6.065, 1.777, 8.936], [3.521, 2.98, 7.547], [4.521, 7.247, 5.636], [0.848, 6.84, 6.303], [7.875, 9.133, 8.835], [6.79, 1.954, 5.127], [2.977, 8.465, 7.479], [6.541, 9.787, 3.581], [0.519, 6.745, 0.686], [3.92, 9.711, 0.084], [7.681, 6.735, 0.14], [1.591, 0.304, 1.227], [9.154, 8.856, 1.275], [2.794, 8.095, 1.709], [9.029, 2.314, 6.336], [1.955, 8.082, 4.232], [7.12, 4.189, 7.922], [4.35, 5.976, 3.431], [9.012, 5.232, 5.767], [6.816, 5.011, 1.969], [5.496, 9.185, 7.307], [9.838, 1.936, 9.405], [5.307, 6.895, 1.136], [1.23, 2.531, 2.638], [8.048, 1.229, 1.72], [7.354, 7.477, 2.782], [2.755, 2.514, 0.037], [4.804, 6.84, 8.329], [9.243, 6.291, 8.335], [7.679, 3.323, 0.155], [3.814, 4.652, 5.627], [4.023, 1.989, 5.069], [7.312, 7.42, 6.833], [1.755, 2.905, 5.412], [0.621, 4.344, 7.674], [8.999, 0.673, 4.175], [0.829, 9.423, 6.186], [1.162, 5.494, 2.778]], "Si": [[9.998, 5.663, 6.978], [3.299, 3.165, 5.971], [6.376, 3.349, 9.136], [1.635, 9.393, 7.608], [0.7, 8.094, 5.227], [7.142, 8.934, 7.348], [6.817, 6.583, 1.543], [4.821, 5.718, 4.94], [3.091, 9.705, 1.484], [8.211, 1.216, 5.501], [4.463, 7.899, 7.156], [1.316, 5.369, 1.176]], "Ta": [[9.313, 7.815, 9.684], [8.322, 9.313, 3.021], [7.456, 3.072, 2.153], [1.13, 2.097, 0.761], [5.309, 1.23, 3.772]]}}, "run_times": ["a learned potential's quench at 7 K/ps in LAMMPS, 4 melts to a run, 4 runs (397 to 400 atoms): 2,843 to 4,220 s each on 4 vCPUs (AMD EPYC, Intel Xeon).", "a learned potential's quench of 6 small cells in LAMMPS (79 atoms): 208 s on 4 vCPUs (AMD EPYC).", "r²SCAN relaxation, 6 runs (79 to 82 atoms): 35 to 83 s each on 16 vCPUs (Intel Xeon).", "r²SCAN single point, 6 runs (79 to 82 atoms): 5 to 14 s each on 16 vCPUs (AMD EPYC, Intel Xeon).", "HSE06 single point, 6 runs (79 to 82 atoms): 20 to 41 s each on 16 vCPUs (Intel Xeon)."]}